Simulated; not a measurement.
{"formula": "Gd2Ir2Cu", "space_group": "Immm", "property": "magnetic ground state among collinear orders", "method": {"name": "r²SCAN", "program": "dft", "known_error": "On compounds whose moments are Gd's in our tests, it told rightly whether a magnet has a net moment or is an antiferromagnet in 74 of 88, and gave a net moment to 14 of the 68 antiferromagnets. Its competing phases and elements may have used any of our builds. Put on one zero, their energies agreed within 0.13 meV per atom in nine of ten, but about one magnetic run in fifty ended in another state."}, "notes": ["The moments are spins alone, and a site's is that within a sphere whose radius is about 0.4 of its atom's shortest bond.", "The values with spin–orbit coupling rest on a further run, with no atom moved and the spins started along c. All the others leave it out.", "The polarisation is averaged over about 0.1 eV.", "r²SCAN can choose the wrong magnetic order in a metal."], "caution": "Some of these results are doubtful; see the notes after them.", "values": {"magnetic_order": "ferromagnetic", "kind_of_order_is_decided_in_this_method": true, "net_moment_μB_per_formula_unit": 14.38, "magnetisation_T": 1.7, "site_moments_μB": {"Gd": 7.06, "Ir": -0.1}, "spin_polarisation_at_fermi_level_percent": 33, "with_spin_orbit": {"sizes_of_spin_moments_μB": {"Gd": 7.04}, "net_spin_moment_μB_per_formula_unit": 14.35}, "without_it_on_the_same_k_points": {"sizes_of_spin_moments_μB": {"Gd": 7.07}, "net_spin_moment_μB_per_formula_unit": 14.42}, "list_of_orders": [{"order": "parallel spins", "energy_meV_per_magnetic_atom": 0}, {"order": "spins opposed in none of the Gd–Gd pairs at 3.35 Å, 1/4 at 3.62 Å and half at 4.20 Å", "energy_meV_per_magnetic_atom": 6.1}, {"order": "spins opposed in all of the Gd–Gd pairs at 3.35 Å, half at 3.62 Å and all at 4.20 Å", "energy_meV_per_magnetic_atom": 10.8}, {"order": "spins opposed in none of the Gd–Gd pairs at 3.35 Å, half at 3.62 Å and all at 4.20 Å", "energy_meV_per_magnetic_atom": 15.5}]}, "structure": {"cell": {"a": 4.199, "b": 5.697, "c": 8.258}, "sites": [["Gd", "4i", 0, 0, 0.2969], ["Ir", "4g", 0, 0.2654, 0], ["Cu", "2b", 0, 0.5, 0.5]], "relaxed_in": "r²SCAN", "starting_structure": "a guess, made by putting other elements into another crystal's structure, and relaxing or resizing it with learned potentials"}, "ground_state": {"method": "r²SCAN", "program": "dft", "energy_above_hull_meV_per_atom": 0}, "notes_on_the_results": {"notes": ["By their coarse meshes of k-points, the list's energies can be several meV off.", "This is the lowest state found from 11 collinear starts. The list's distances and energies, per Gd, are from rougher runs with fewer k-points, on the structure relaxed from parallel spins. With the two compared states relaxed and with the full k-points, the best other state (spins opposed in all of the pairs at 3.35 Å, half at 3.62 Å and all at 4.20 Å) lies 6.5 meV per Gd higher. The list leaves out further states, from +15.9 up."]}}